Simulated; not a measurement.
{"material": "Amm2 BaTiO₃(100) on Pnnm Bi₂O₂S(011)", "family": "junctions of semiconductors and insulators", "design": {"substrate": "Bi2O2S", "film": "BaTiO3 Amm2", "fit": 1}, "method": "One abrupt interface between two stoichiometric slabs in vacuum, at 0 K, with the film strained to the substrate. Indices are on the axes of each space group's standard setting. Each crystal was relaxed beforehand in r²SCAN+rVV10 in VASP. The learned potential PET-MAD ranked its faces and endings, and with D3 chose the arrangement, and but for magnetic metals and some other magnets set the film's thinning and inner displacements and each slab's far face, which DFT holds as they are. r²SCAN+rVV10 in our DFT code (PAW, 480 eV, dipole correction) relaxed up to 6 Å on each side of the interface, and the same atoms of each slab alone, for up to three pairs of endings. The values are those of the pair with the highest work of separation less the cost of its two cuts, which is the potential's less what the bare slabs gain in DFT. Band edges are those of the unstrained bulk crystals in HSE06, plus any spin–orbit shift, lined up by the atoms' potentials in each slab's middle, and followed to the interface along any field there. The spin–orbit shifts of Bi₂O₂S are HSE06's own, on that build. They're how far the whole zone's edges move, against the mean potential, when the coupling is turned on. The spin–orbit shifts of BaTiO₃ are from r²SCAN in VASP.", "check_against_measurements": {"summary": "The valence offsets were compared with published measurements on 103 pairs, whatever face was measured, and the conduction offsets on 40, many of them derived from measured gaps. They were 0.91 and 0.93 eV off (root mean square). Half of the valence offsets were within 0.38 eV, but 19 missed by over 1 eV, and the worst by 3.9 eV. Sorted afterwards, those with a face that is said to be made neutral by a partly filled plane, or with a warning of a field, did no better than predicting no change, and those with a gap of over 6 eV were about 1.2 eV off. The work and the dipole are unchecked. About a fifth of the library was added after this comparison: most of its magnets, ordered alloys and semimetals, every crystal of over 24 atoms, and those with Pr, Nd or a noble gas.", "properties": {"valence offset": {"bar": "missed, with a mean error in a change of 0.92 eV, against a bar of 0.35 and 1.76 for predicting no change", "least_change_taken_as_resolved": "0.95 eV"}, "conduction offset": {"bar": "missed, with a mean error in a change of 0.70 eV, against a bar of 0.35 and 1.42 for predicting no change", "least_change_taken_as_resolved": "0.95 eV"}}}, "warnings": ["Nothing tests how far the two crystals would react in time, or whether this interface could be grown. Other faces, endings or oxygen contents can give very different values."], "caution": "Some of these results are doubtful; see the notes after them.", "substrate": {"formula": "Bi2O2S", "space_group": "Pnnm", "lattice_lengths_A": [3.871, 11.922, 3.836], "face": "(011)", "cells_in_the_ending": 1, "outer_planes_before_relaxing": "Bi₂, O₂ at 0.4 Å, S₂ at 1.3 Å, O₂ at 2.2 Å", "on_the_relaxed_bare_face": "each element's outermost atom lies at a depth of 0.0 Å for Bi, 0.1 Å for O and 1.1 Å for S", "hse06_gap_eV": 1.23, "r2scan_rvv10_gap_without_spin_orbit_coupling_eV": 1.17, "spin_orbit_coupling_included": true, "bare_ionisation_energy_eV": 4.99, "bare_electron_affinity_eV": 3.77}, "film": {"formula": "BaTiO3", "space_group": "Amm2", "lattice_lengths_A": [3.972, 5.668, 5.683], "face": "(100)", "cells_in_the_ending": 1, "outer_planes_before_relaxing": "TiO₂, BaO at 2.0 Å", "on_the_relaxed_bare_face": "each element's outermost atom lies at a depth of 0.0 Å for O, 0.2 Å for Ti and 2.0 Å for Ba", "note": "The lattice lengths are the unstrained crystal's, and the bare levels the strained film's.", "hse06_gap_eV": 3.52, "r2scan_rvv10_gap_without_spin_orbit_coupling_eV": 2.44, "spin_orbit_coupling_included": true, "bare_ionisation_energy_eV": 7.59, "bare_electron_affinity_eV": 4.08}, "fit": "3 cells of BaTiO₃(100) on 1 of Bi₂O₂S(011), with [011] along [100], in 48.5 Å² and 145 atoms; the film is strained by +4.0% and −3.6% in the plane and +0.4% along its normal", "values": {"valence_offset_eV": -1.04, "conduction_offset_eV": 1.25, "work_of_separation_J_per_m2": 1.13, "shortest_distance_across_A": 1.88, "interface_dipole_eV": 1.57, "alignment": "straddling (type I), with the lower conduction edge in Bi₂O₂S and the higher valence edge in Bi₂O₂S"}, "standard_errors": {}, "definitions": {"valence_offset_eV": "The film's valence edge less the substrate's.", "conduction_offset_eV": "The film's conduction edge less the substrate's.", "work_of_separation_J_per_m2": "The energy to part the interface into two relaxed slabs, with the film still strained.", "shortest_distance_across_A": "The shortest distance between an atom of the substrate and one of the film.", "interface_dipole_eV": "How far joining raises the film's levels against the substrate's, from where a common vacuum level puts them."}, "search": ["the learned potential PET-MAD, with D3's dispersion, relaxed 32 placings of 2 pairs of endings, and has a work of separation of 1.18 J/m² for this one", "Bi₂O₂S ends, before relaxing and in one cell of its face, in Bi₂, O₂ at 0.4 Å, S₂ at 1.3 Å, O₂ at 2.2 Å", "BaTiO₃ ends, before relaxing and in one cell of its face, in TiO₂, BaO at 2.0 Å"], "other_endings": ["in the same DFT with BaTiO₃ ending in BaO, TiO₂ at 2.0 Å, which ranks 0.45 J/m² behind: valence offset −0.79 eV, conduction offset +1.50 eV, dipole −1.79 eV and work of separation 0.68 J/m², with a bare ionisation energy of 3.99 eV for BaTiO₃ and O–Bi nearest across (its joined cell's furthest atom, of Bi, moved 0.84 Å; less sure, for a field in a slab)"], "bonding": "shortest distance across 1.88 Å (Ti–O, the film's atom first); contacts within 1.17 times their covalent radii and 0.7 Å of both atoms' shortest: Ti–O 4.1 per nm² at 1.88–1.98 Å, O–Bi 6.2 per nm² at 2.36–2.49 Å, Ti–S 2.1 per nm² at 2.75 Å", "structure": {"cell_A": [[3.871, 0.0, 0.0], [0.0, 12.523, 0.0], [0.0, 0.0, 57.6]], "symbols": "Bi Bi O O S S O O Bi Bi Bi Bi O O S S O O Bi Bi Bi Bi O O S S O O Bi Bi Bi Bi O O S S O O Bi Bi Bi Bi O O S S O O Bi Bi Bi Bi O O S S O O Bi Bi Bi Bi O O S S O O Bi Bi Ba O Ti O O Ba O Ti O O Ba O Ti O O Ba O Ti O O Ba O Ti O O Ba O Ti O O Ba O Ti O O Ba O Ti O O Ba O Ti O O Ba O Ti O O Ba O Ti O O Ba O Ti O O Ba O Ti O O Ba O Ti O O Ba O Ti O O", "substrate_atoms": 70, "positions_from_the_learned_potential_A": [[0.31, 10.02, 6.75], [1.62, 3.75, 6.75], [2.09, 8.74, 6.88], [3.71, 2.48, 6.88], [0.03, 5.55, 7.92], [1.92, 11.81, 7.92], [1.77, 2.83, 8.69], [0.17, 9.09, 8.69], [3.68, 1.65, 8.89], [2.13, 7.91, 8.89], [0.34, 10.86, 10.32], [1.6, 4.6, 10.32], [2.12, 9.52, 10.58], [3.69, 3.26, 10.58], [3.84, 6.6, 11.56], [1.97, 0.34, 11.56], [1.71, 3.8, 12.43], [0.22, 10.06, 12.43], [3.56, 2.6, 12.81], [2.25, 8.86, 12.81], [0.31, 11.87, 13.86], [1.62, 5.61, 13.86], [2.16, 10.67, 14.25], [3.65, 4.41, 14.25], [0.0, 7.82, 15.16], [1.94, 1.56, 15.16], [1.71, 4.98, 16.08], [0.22, 11.24, 16.08], [3.56, 3.78, 16.46], [2.25, 10.04, 16.46], [0.31, 0.52, 17.51], [1.62, 6.79, 17.51], [2.16, 11.85, 17.9], [3.65, 5.58, 17.9], [0.0, 9.0, 18.81], [1.94, 2.74, 18.81], [1.71, 6.15, 19.73], [0.22, 12.41, 19.73], [3.56, 4.95, 20.12], [2.25, 11.21, 20.12], [0.31, 1.7, 21.16], [1.62, 7.96, 21.16], [2.16, 0.5, 21.55], [3.65, 6.76, 21.55], [0.0, 10.17, 22.46], [1.94, 3.91, 22.46], [1.71, 7.33, 23.38], [0.22, 1.07, 23.38], [3.56, 6.13, 23.77], [2.25, 12.39, 23.77], [0.31, 2.87, 24.81], [1.62, 9.14, 24.81], [2.16, 1.67, 25.2], [3.65, 7.93, 25.2], [0.03, 11.27, 26.07], [1.76, 5.19, 26.16], [1.62, 8.38, 26.98], [0.34, 2.36, 27.11], [3.56, 7.16, 27.3], [2.39, 1.01, 27.37], [0.5, 3.64, 29.04], [1.34, 10.18, 28.47], [2.4, 2.58, 29.1], [3.44, 9.01, 28.88], [0.38, 0.04, 29.29], [1.1, 6.56, 30.4], [1.08, 10.09, 30.93], [0.64, 2.56, 31.07], [3.19, 8.42, 31.07], [2.33, 1.05, 31.06], [2.82, 8.77, 50.81], [0.88, 6.55, 50.85], [0.88, 6.73, 48.95], [0.89, 8.59, 48.96], [2.82, 6.54, 48.92], [2.83, 8.75, 46.9], [0.88, 6.57, 46.91], [0.91, 6.75, 44.93], [0.89, 8.55, 44.94], [2.81, 6.53, 44.93], [2.83, 8.75, 42.94], [0.88, 6.57, 42.94], [0.91, 6.75, 40.94], [0.89, 8.55, 40.95], [2.81, 6.53, 40.95], [2.83, 8.75, 38.95], [0.88, 6.57, 38.95], [0.89, 6.77, 37.01], [0.9, 8.56, 36.97], [2.83, 6.53, 36.99], [2.86, 8.79, 34.96], [0.91, 6.56, 35.03], [1.01, 6.63, 33.14], [0.9, 8.48, 33.03], [2.85, 6.56, 33.05], [2.82, 4.6, 50.81], [0.88, 2.38, 50.85], [0.88, 2.55, 48.95], [0.89, 4.41, 48.96], [2.82, 2.36, 48.92], [2.83, 4.58, 46.9], [0.88, 2.39, 46.91], [0.91, 2.57, 44.93], [0.89, 4.38, 44.94], [2.81, 2.36, 44.93], [2.83, 4.58, 42.94], [0.88, 2.39, 42.94], [0.91, 2.57, 40.94], [0.89, 4.38, 40.95], [2.81, 2.36, 40.95], [2.83, 4.58, 38.95], [0.88, 2.39, 38.95], [0.88, 2.5, 36.97], [0.88, 4.33, 36.98], [2.8, 2.33, 36.92], [2.8, 4.59, 35.09], [0.8, 2.42, 34.9], [0.75, 2.85, 33.03], [0.83, 4.58, 33.13], [2.67, 2.4, 32.97], [2.82, 0.42, 50.81], [0.88, 10.73, 50.85], [0.88, 10.9, 48.95], [0.89, 0.24, 48.96], [2.82, 10.71, 48.92], [2.83, 0.41, 46.9], [0.88, 10.74, 46.91], [0.91, 10.92, 44.93], [0.89, 0.21, 44.94], [2.81, 10.7, 44.93], [2.83, 0.41, 42.94], [0.88, 10.74, 42.94], [0.91, 10.92, 40.94], [0.89, 0.21, 40.95], [2.81, 10.7, 40.95], [2.83, 0.41, 38.95], [0.88, 10.74, 38.95], [0.9, 10.96, 36.89], [0.89, 0.27, 36.91], [2.84, 10.73, 36.97], [2.82, 0.32, 34.81], [0.93, 10.76, 34.99], [1.01, 10.7, 32.69], [0.93, 0.03, 32.66], [2.9, 10.56, 32.91]], "relaxed_positions_A": [[0.31, 10.02, 6.75], [1.62, 3.75, 6.75], [2.09, 8.74, 6.88], [3.71, 2.48, 6.88], [0.03, 5.55, 7.92], [1.92, 11.81, 7.92], [1.77, 2.83, 8.69], [0.17, 9.09, 8.69], [3.68, 1.65, 8.89], [2.13, 7.91, 8.89], [0.34, 10.86, 10.32], [1.6, 4.6, 10.32], [2.12, 9.52, 10.58], [3.69, 3.26, 10.58], [3.84, 6.6, 11.56], [1.97, 0.34, 11.56], [1.71, 3.8, 12.43], [0.22, 10.06, 12.43], [3.56, 2.6, 12.81], [2.25, 8.86, 12.81], [0.31, 11.87, 13.86], [1.62, 5.61, 13.86], [2.16, 10.67, 14.25], [3.65, 4.41, 14.25], [0.0, 7.82, 15.16], [1.94, 1.56, 15.16], [1.71, 4.98, 16.08], [0.22, 11.24, 16.08], [3.56, 3.78, 16.46], [2.25, 10.04, 16.46], [0.31, 0.52, 17.51], [1.62, 6.79, 17.51], [2.16, 11.85, 17.9], [3.65, 5.58, 17.9], [0.0, 9.0, 18.81], [1.94, 2.74, 18.81], [1.71, 6.15, 19.73], [0.22, 12.41, 19.73], [3.56, 4.95, 20.12], [2.25, 11.21, 20.12], [0.31, 1.7, 21.16], [1.62, 7.96, 21.16], [2.16, 0.5, 21.55], [3.65, 6.76, 21.55], [0.0, 10.17, 22.46], [1.94, 3.91, 22.46], [1.71, 7.33, 23.38], [0.22, 1.07, 23.38], [3.56, 6.13, 23.77], [2.25, 12.39, 23.77], [0.31, 2.87, 24.81], [1.62, 9.14, 24.81], [2.16, 1.67, 25.2], [3.65, 7.93, 25.2], [0.03, 11.29, 26.07], [1.77, 5.18, 26.14], [1.63, 8.38, 26.98], [0.32, 2.35, 27.1], [3.56, 7.17, 27.3], [2.39, 1.0, 27.36], [0.48, 3.63, 29.03], [1.35, 10.19, 28.5], [2.38, 2.58, 29.1], [3.45, 9.02, 28.87], [0.37, 0.05, 29.29], [1.1, 6.55, 30.39], [1.07, 10.1, 30.94], [0.62, 2.58, 31.08], [3.21, 8.43, 31.08], [2.32, 1.07, 31.06], [2.82, 8.78, 50.82], [0.88, 6.56, 50.85], [0.88, 6.73, 48.96], [0.88, 8.59, 48.96], [2.81, 6.54, 48.92], [2.82, 8.76, 46.91], [0.88, 6.57, 46.91], [0.9, 6.75, 44.94], [0.88, 8.56, 44.94], [2.8, 6.54, 44.94], [2.82, 8.76, 42.94], [0.88, 6.57, 42.94], [0.9, 6.75, 40.95], [0.88, 8.56, 40.95], [2.8, 6.54, 40.95], [2.82, 8.76, 38.95], [0.88, 6.57, 38.96], [0.89, 6.78, 37.02], [0.89, 8.57, 36.98], [2.82, 6.54, 36.99], [2.86, 8.8, 34.97], [0.91, 6.57, 35.03], [1.01, 6.63, 33.14], [0.89, 8.49, 33.03], [2.85, 6.59, 33.04], [2.82, 4.6, 50.82], [0.88, 2.38, 50.85], [0.88, 2.56, 48.96], [0.88, 4.42, 48.96], [2.81, 2.37, 48.92], [2.82, 4.59, 46.91], [0.88, 2.4, 46.91], [0.9, 2.58, 44.94], [0.88, 4.39, 44.94], [2.8, 2.36, 44.94], [2.82, 4.59, 42.94], [0.88, 2.4, 42.94], [0.9, 2.58, 40.95], [0.88, 4.39, 40.95], [2.8, 2.36, 40.95], [2.82, 4.59, 38.95], [0.88, 2.4, 38.96], [0.88, 2.51, 36.98], [0.87, 4.35, 36.99], [2.79, 2.35, 36.93], [2.8, 4.59, 35.09], [0.78, 2.43, 34.91], [0.75, 2.85, 33.03], [0.83, 4.59, 33.14], [2.66, 2.4, 32.97], [2.82, 0.43, 50.82], [0.88, 10.73, 50.85], [0.88, 10.91, 48.96], [0.88, 0.25, 48.96], [2.81, 10.72, 48.92], [2.82, 0.41, 46.91], [0.88, 10.75, 46.91], [0.9, 10.93, 44.94], [0.88, 0.21, 44.94], [2.8, 10.71, 44.94], [2.82, 0.41, 42.94], [0.88, 10.75, 42.94], [0.9, 10.93, 40.95], [0.88, 0.21, 40.95], [2.8, 10.71, 40.95], [2.82, 0.41, 38.95], [0.88, 10.75, 38.96], [0.89, 10.96, 36.9], [0.88, 0.27, 36.92], [2.83, 10.75, 36.97], [2.81, 0.33, 34.81], [0.92, 10.76, 34.99], [0.99, 10.72, 32.71], [0.92, 0.05, 32.67], [2.89, 10.58, 32.92]], "largest_force_eV_per_A": 0.013}, "notes_on_the_results": {"warnings": ["In the slab of BaTiO₃, the elements' potentials have shifted from the bulk's by amounts that differ by 0.34 eV, and their mean places its edges.", "The comparison with measurements had no search of the whole zone, and took every spin–orbit shift from r²SCAN, so it doesn't test how the edges of Bi₂O₂S are found here."]}, "run_times": ["structure search with the learned potential PET-MAD and D3 (145 atoms): 414 s on 16 vCPUs (AMD EPYC).", "r²SCAN+rVV10 potentials and edges of a bulk crystal in our DFT code, 2 runs (5 to 10 atoms): 5 to 17 s each on 16 vCPUs (AMD EPYC, Intel Xeon).", "HSE06 band edges of a bulk crystal in our DFT code, 2 runs (5 to 10 atoms): 12 to 19 s each on 16 vCPUs (AMD EPYC, Intel Xeon).", "r²SCAN+rVV10 relaxation of a slab in our DFT code, 5 runs (70 to 145 atoms): 69 to 1,313 s each on 16 vCPUs (Intel Xeon).", "r²SCAN+rVV10 single point of a slab in our DFT code, 5 runs (70 to 145 atoms): 50 to 451 s each on 16 vCPUs (Intel Xeon).", "HSE06 band edges of Bi₂O₂S, at listed points and over the zone, in our DFT code (10 atoms): 16 s on 16 vCPUs (AMD EPYC).", "HSE06 band edges of Bi₂O₂S over the zone, without and with spin–orbit coupling, each started from r²SCAN, in our DFT code (10 atoms): 203 s on 16 vCPUs (Intel Xeon).", "HSE06 band edges of BaTiO₃, at listed points and over the zone, in our DFT code (5 atoms): 12 s on 16 vCPUs (Intel Xeon)."]}